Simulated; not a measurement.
{"property": "nucleation of a metal on a surface: a small cluster, flat against heaped", "metal": "Cu", "atoms": 2, "substrate": "Al(111)", "series": ["Cu clusters on Al(111), by the number of atoms", "Clusters of 2 atoms on Al(111), by the metal", "Clusters of 2 Cu atoms, by the substrate"], "slab": "The slab was cut from the bulk crystal, and its lowest 32 atoms are held. Its cell has 64 atoms.", "method": "Plane-wave PAW DFT, with a dipole correction, a 3×3 k-mesh and 0.15 eV of Gaussian smearing, from which the energies are extrapolated to none. r²SCAN+rVV10 (cutoff 450 eV) chose the structures. RPBE (420 eV) and PBEsol (420 eV) relaxed those again wherever they give a value, with no wider search. Each of these has its own lattice constant. In the DFT code each final energy had a search for lower electronic states with collinear spins, which doesn't try every magnetic order. There is no spin–orbit, zero-point or thermal term, and no vibrations were calculated. The free atom is in each method's lowest state, which needn't be the real atom's.", "search": "The learned potentials PET-MAD-S v1.6.0 and PET-OMat-S v1.0.0 (with D3) relaxed 200 random, grown and altered starts, and any that split or came within 4.3 Å of its periodic image was dropped. r²SCAN+rVV10 at 450 eV on a 2×2 k-mesh shifted off Γ began to relax 7 of their low structures, and went on with 4, of which 2 had the full settings. A potential also chose some of the relaxations' steps, but every structure here ends on DFT's own forces (at most 0.06 eV/Å, or 0.08 in the other relaxed methods).", "definitions": "A cluster is heaped if an atom sits on top of others, or stands over 1.2 Å above one and clearly further from the slab, so an upright one counts. Any other is called flat, and can be tilted, puckered or even three-dimensional. Either may be a saddle. One under which a bond of the slab has parted counts apart, as reacted. Reactions, alloying and defects weren't searched for. But for their difference, the energies are of the lower of flat and heaped, and a positive binding is a gain.", "known_errors": "This method missed our own marks against measurements. In r²SCAN+rVV10, dimers' binding on metals had a median error of 47% (0.09 eV; always guessing the measured median gives 34%), too strong in 6 of 14, with the right sign in 10 of 11 changes over 0.1 eV. Lone atoms' binding, nearly all on metals, had a median error of 26% (0.53 eV; always guessing the measured median gives 15%), too strong in 21 of 26, with the right sign in 48 of 62 changes over 0.1 eV. Whether the flat cluster of six is the lower gave the observed wetting in 50 of 59 pairs, and wrongly said 'wets' in 9 and 'does not wet' in 0, while guessing that metals alone are wetted gets 50. No nitride, silica or passivated face was among these. A search of twice the effort from another seed, on 25 random pairs of this sort, ended over 0.1 eV lower for 8 of 129 structures and as much higher for 1 (by at most 1.2 eV, or 11% of that one's binding against free atoms). It found 6 forms that the first hadn't, and missed 3. With a denser mesh (and a metal one layer thicker) or a wider sheet, the binding per atom of 12 clusters of four against free atoms moved by at most 0.09 eV (2%). Heaped less flat moved by at most 0.11 eV (10% of its mean size), but for one case whose new search missed the lowest heap, by 2.0 eV.", "energies_eV": {"binding per atom, against lone adatoms": {"r²SCAN+rVV10": 0.24, "RPBE": 0.17, "PBEsol": 0.22}, "binding of the last atom, against a lone adatom": {"r²SCAN+rVV10": 0.48, "RPBE": 0.33, "PBEsol": 0.45}, "energy per atom over the bulk metal": {"r²SCAN+rVV10": 0.82, "RPBE": 0.43, "PBEsol": 0.7}, "binding per atom, against free atoms": {"r²SCAN+rVV10": 3.32, "RPBE": 2.61, "PBEsol": 3.38}}, "agreement_on_the_sign": {"binding per atom, against lone adatoms": "all 3 methods agree"}, "forms_not_found": {"heaped": "The potentials' search gave no heaped structure, so DFT tried none."}, "structures_in_r²SCAN+rVV10": {"surface_cell_ang": [[11.28, 0.0], [5.64, 9.77]], "flat": {"shape": "a line", "raised_atoms": 0, "distances_between_neighbours_ang": [2.42], "each_atom's_nearest_in_the_slab_ang": ["Al 2.38, Al 2.40, Al 2.47", "Al 2.38, Al 2.40, Al 2.46"], "heights_over_the_clean_slab's_highest_atom_but_H_ang": [1.69, 1.69], "largest_move_of_a_slab_atom_but_H_ang": 0.18, "atoms'_Hirshfeld_moments_muB": [0.0, 0.0], "moment_of_the_cell_muB": 0.0, "work_function_eV": 4.17, "binding_within_the_cluster_lifted_off_and_frozen_eV": 2.06, "binding_of_that_frozen_cluster_to_the_slab_eV": 4.58, "distance_to_its_periodic_image_ang": 8.9, "atoms_from_its_middle_ang": ["Cu 1.21 0.00 0.00", "Cu -1.21 0.00 0.00"], "nearest_slab_atoms_ang": ["Al 0.00 -0.97 -1.80", "Al 1.42 1.70 -1.68", "Al -1.41 1.70 -1.68", "Al -2.87 -0.84 -1.62", "Al 2.87 -0.84 -1.62"]}}, "lone_adatom": {"binding_against_the_free_atom_eV": {"r²SCAN+rVV10": 3.08, "RPBE": 2.45, "PBEsol": 3.16}, "in_r²SCAN+rVV10": {"each_atom's_nearest_in_the_slab_ang": ["Al 2.39, Al 2.39, Al 2.39"], "heights_over_the_clean_slab's_highest_atom_but_H_ang": [1.68], "largest_move_of_a_slab_atom_but_H_ang": 0.1, "atoms'_Hirshfeld_moments_muB": [0.0], "moment_of_the_cell_muB": 0.0, "work_function_eV": 4.08}}, "free_atom's_unpaired_electrons": {"r²SCAN+rVV10": 1.0, "RPBE": 1.0, "PBEsol": 1.0}, "bulk_metal_cohesive_energy_eV": {"r²SCAN+rVV10": 4.14, "RPBE": 3.04, "PBEsol": 4.08}, "clean_slab_in_r²SCAN+rVV10": {"work_function_eV": 4.14}, "run_times": ["search for a cluster's structures on the learned potential PET-MAD-S v1.6.0, 2 runs (65 to 66 atoms): 197 to 481 s each on 8 vCPUs (AMD EPYC).", "search for a cluster's structures on the learned potential PET-OMat-S v1.0.0, 2 runs (65 to 66 atoms): 100 to 154 s each on 8 vCPUs (AMD EPYC).", "r²SCAN+rVV10 points of a first look at a cluster (first steps chosen on PET-MAD-S v1.6.0, corrected to them), in the DFT code, 7 runs (65 to 66 atoms): 44 to 148 s each on 8 vCPUs (AMD EPYC, Intel Xeon).", "r²SCAN+rVV10 points of a first look at a cluster (first steps chosen on PET-OMat-S v1.0.0, corrected to them), in the DFT code, 5 runs (65 to 66 atoms): 35 to 109 s each on 8 vCPUs (AMD EPYC, Intel Xeon).", "r²SCAN+rVV10 points that relax a cluster, with the search for lower states (first steps chosen on PET-MAD-S v1.6.0, corrected to them), in the DFT code, 2 runs (65 to 66 atoms): 159 to 178 s each on 16 vCPUs (AMD EPYC).", "r²SCAN+rVV10 points that relax a cluster, with the search for lower states (first steps chosen on PET-OMat-S v1.0.0, corrected to them), in the DFT code, 2 runs (65 to 66 atoms): 133 to 144 s each on 16 vCPUs (AMD EPYC).", "RPBE points that relax a cluster, with the search for lower states (first steps chosen on PET-OMat-S v1.0.0, corrected to them), in the DFT code, 2 runs (65 to 66 atoms): 66 to 82 s each on 16 vCPUs (AMD EPYC, Intel Xeon).", "PBEsol points that relax a cluster, with the search for lower states (first steps chosen on PET-OMat-S v1.0.0, corrected to them), in the DFT code, 2 runs (65 to 66 atoms): 60 to 190 s each on 16 vCPUs (AMD EPYC, Intel Xeon).", "r²SCAN+rVV10 single points of a cluster lifted off its slab, with the search for lower states, in the DFT code (2 atoms): 33 s on 8 vCPUs (AMD EPYC).", "r²SCAN+rVV10 relaxation of a bulk metal in the DFT code, 2 runs (1 atoms): 7 to 8 s each on 8 vCPUs (AMD EPYC).", "r²SCAN+rVV10 relaxation of a clean slab (64 atoms): 83 s on 16 vCPUs (AMD EPYC).", "test of whether clusters break a slab's bonds, on the learned potential PET-MAD-S v1.6.0 (68 atoms): 83 s on 4 vCPUs (Intel Xeon).", "test of whether clusters break a slab's bonds, on the learned potential PET-OMat-S v1.0.0 (68 atoms): 45 s on 4 vCPUs (Intel Xeon).", "RPBE relaxation of a bulk metal in the DFT code, 2 runs (1 atoms): 6 s each on 8 vCPUs (AMD EPYC).", "RPBE relaxation of a clean slab, 2 runs (64 atoms): 8 to 51 s each on 16 vCPUs (AMD EPYC).", "PBEsol relaxation of a bulk metal in the DFT code, 2 runs (1 atoms): 5 to 7 s each on 8 vCPUs (AMD EPYC).", "PBEsol relaxation of a clean slab, 2 runs (64 atoms): 7 to 42 s each on 16 vCPUs (AMD EPYC).", "r²SCAN+rVV10 single point of a clean slab, with the search for lower states, in the DFT code (64 atoms): 96 s on 16 vCPUs (AMD EPYC).", "r²SCAN+rVV10 states of a free atom in the DFT code (1 atoms): 31 s on 8 vCPUs (AMD EPYC).", "RPBE single point of a clean slab, with the search for lower states, in the DFT code (64 atoms): 65 s on 16 vCPUs (AMD EPYC).", "RPBE states of a free atom in the DFT code (1 atoms): 11 s on 8 vCPUs (AMD EPYC).", "PBEsol single point of a clean slab, with the search for lower states, in the DFT code (64 atoms): 65 s on 16 vCPUs (AMD EPYC).", "PBEsol states of a free atom in the DFT code (1 atoms): 11 s on 8 vCPUs (AMD EPYC)."]}